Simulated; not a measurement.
{"series": "Wet etching by OH⁻, with no further water molecules: M(OH)₂ with two M′H₃ groups, one of which leaves", "what_changes": "the elements M and M′", "about": "These values are gathered from the members' own records, and the series may have further members that aren't given here. A pair of members is compared in the methods that have both. The methods disagree on it if two put it in opposite orders, each by more than any stated margin, and it's otherwise too close to tell if one is within that margin. Signs are counted likewise. A percentage is null where the mean size is within the margin. Agreement between methods doesn't show that they're right.", "quantities": [{"quantity": "the free-energy barrier at 25 °C, in kJ/mol, as the largest rise from the separate reactants, their complex or an intermediate", "methods_and_checks": ["Each cluster is a free molecule, whose name gives the bond that breaks after a dash, or as atoms 1 and 2 of its SMILES, and one step's rate isn't a film's etch rate. The functionals' values are def2-TZVPD single points by PySCF 2.15.1, in SMD water unless another continuum is named, on B3LYP-D4's structures, which a learned potential proposed, and with B3LYP-D4's vibrations. Any CCSD(T) is Psi4 1.11's DLPNO, with MP2's correction to the basis limit and ωB97M-V's solvation. The separate reactants are the cluster alone, and the etchant with its waters, each at 1 mol/L but for water, which is pure. Every method's barrier is along the path whose top is the lowest found by ωB97M-V, though it may start from a minimum beside that path, and every method's highest free energy is on that same path, which needn't be the lowest by the other methods. These calculations missed their check against measurements. ωB97M-V's barriers are 13 kJ/mol (17%) off on average for molecules in water, and order 49 of 53 clearly different pairs rightly, but its differences are about as far off as the measured ones are large. Against films' etch rates it's 27 kJ/mol (30%) off for Si, Ge and their compounds, and 44 (54%) too low for metals' oxides. It orders only 24 of 35 clear pairs of films rightly, and wrongly makes nitride faster than silica in dilute HF, and Ge slower than Si in H₂O₂.", "The continuum alone hydrates a small ion too weakly, so with few waters the separate reactants lie too high, by tens of kJ/mol where there are none, and the levels above them are too low. The barrier can still be much higher, with so little water to carry a proton or hydrate the group that leaves.", "Water's own path also runs in such a bath, so a barrier above water's doesn't mean that this etchant slows the step."], "members": [{"member": "Si(SiH₃)(OH)₂–SiH₃", "note": "Associative.", "ωB97M-V": 52.3, "PBE0-D3(BJ)": 58.6, "r²SCAN-D4": 57.0, "LC-ωPBE-D3(BJ)": 56.0, "CCSD(T)": 59.0, "ωB97M-V in C-PCM": 47.8}, {"member": "Si(GeH₃)(OH)₂–GeH₃", "note": "Associative.", "ωB97M-V": 54.6, "PBE0-D3(BJ)": 60.5, "r²SCAN-D4": 58.9, "LC-ωPBE-D3(BJ)": 57.9, "CCSD(T)": 61.8, "ωB97M-V in C-PCM": 49.2}, {"member": "Ge(SiH₃)(OH)₂–SiH₃", "note": "Associative.", "ωB97M-V": 51.8, "PBE0-D3(BJ)": 53.5, "r²SCAN-D4": 47.7, "LC-ωPBE-D3(BJ)": 58.7, "CCSD(T)": 61.2, "ωB97M-V in C-PCM": 43.3}, {"member": "Ge(GeH₃)(OH)₂–GeH₃", "note": "Associative.", "ωB97M-V": 49.6, "PBE0-D3(BJ)": 52.0, "r²SCAN-D4": 42.8, "LC-ωPBE-D3(BJ)": 55.0, "ωB97M-V in C-PCM": 40.2}], "agreement": {"margin": 4.0, "all methods": {"on_each_member's_sign": {"agree": 4, "disagree": 0}, "on_each_pair's_order": {"agree": 0, "disagree": 0, "too_close_to_tell": 6}}, "PBE0-D3(BJ) against ωB97M-V": {"on_each_member's_sign": {"agree": 4, "disagree": 0}, "on_each_pair's_order": {"agree": 1, "disagree": 0, "too_close_to_tell": 5}, "mean_difference": 4.08, "mean_absolute_difference_as_percent_of_the_mean_size": 7.8, "mean_absolute_difference_in_changes_between_members_as_percent_of_their_mean_size": null}, "r²SCAN-D4 against ωB97M-V": {"on_each_member's_sign": {"agree": 4, "disagree": 0}, "on_each_pair's_order": {"agree": 1, "disagree": 0, "too_close_to_tell": 5}, "mean_difference": -0.475, "mean_absolute_difference_as_percent_of_the_mean_size": 9.6, "mean_absolute_difference_in_changes_between_members_as_percent_of_their_mean_size": null}, "LC-ωPBE-D3(BJ) against ωB97M-V": {"on_each_member's_sign": {"agree": 4, "disagree": 0}, "on_each_pair's_order": {"agree": 0, "disagree": 0, "too_close_to_tell": 6}, "mean_difference": 4.83, "mean_absolute_difference_as_percent_of_the_mean_size": 9.3, "mean_absolute_difference_in_changes_between_members_as_percent_of_their_mean_size": null}, "ωB97M-V in C-PCM against ωB97M-V": {"on_each_member's_sign": {"agree": 4, "disagree": 0}, "on_each_pair's_order": {"agree": 1, "disagree": 0, "too_close_to_tell": 5}, "mean_difference": -6.95, "mean_absolute_difference_as_percent_of_the_mean_size": 13.3, "mean_absolute_difference_in_changes_between_members_as_percent_of_their_mean_size": null}, "CCSD(T) against ωB97M-V": {"on_each_member's_sign": {"agree": 3, "disagree": 0}, "on_each_pair's_order": {"agree": 0, "disagree": 0, "too_close_to_tell": 3}, "mean_difference": 7.77, "mean_absolute_difference_as_percent_of_the_mean_size": 14.7, "mean_absolute_difference_in_changes_between_members_as_percent_of_their_mean_size": null}}}, {"quantity": "the path's highest free energy above the separate reactants at 25 °C, in kJ/mol", "methods_and_checks": ["Each cluster is a free molecule, whose name gives the bond that breaks after a dash, or as atoms 1 and 2 of its SMILES, and one step's rate isn't a film's etch rate. The functionals' values are def2-TZVPD single points by PySCF 2.15.1, in SMD water unless another continuum is named, on B3LYP-D4's structures, which a learned potential proposed, and with B3LYP-D4's vibrations. Any CCSD(T) is Psi4 1.11's DLPNO, with MP2's correction to the basis limit and ωB97M-V's solvation. The separate reactants are the cluster alone, and the etchant with its waters, each at 1 mol/L but for water, which is pure. Every method's barrier is along the path whose top is the lowest found by ωB97M-V, though it may start from a minimum beside that path, and every method's highest free energy is on that same path, which needn't be the lowest by the other methods. These calculations missed their check against measurements. ωB97M-V's barriers are 13 kJ/mol (17%) off on average for molecules in water, and order 49 of 53 clearly different pairs rightly, but its differences are about as far off as the measured ones are large. Against films' etch rates it's 27 kJ/mol (30%) off for Si, Ge and their compounds, and 44 (54%) too low for metals' oxides. It orders only 24 of 35 clear pairs of films rightly, and wrongly makes nitride faster than silica in dilute HF, and Ge slower than Si in H₂O₂.", "The continuum alone hydrates a small ion too weakly, so with few waters the separate reactants lie too high, by tens of kJ/mol where there are none, and the levels above them are too low. The barrier can still be much higher, with so little water to carry a proton or hydrate the group that leaves.", "Water's own path also runs in such a bath, so a barrier above water's doesn't mean that this etchant slows the step."], "members": [{"member": "Si(SiH₃)(OH)₂–SiH₃", "ωB97M-V": -3.3, "PBE0-D3(BJ)": -1.9, "r²SCAN-D4": -9.3, "LC-ωPBE-D3(BJ)": 4.0, "CCSD(T)": 1.6, "ωB97M-V in C-PCM": -29.8}, {"member": "Si(GeH₃)(OH)₂–GeH₃", "ωB97M-V": -0.6, "PBE0-D3(BJ)": 0.4, "r²SCAN-D4": -7.4, "LC-ωPBE-D3(BJ)": 6.7, "CCSD(T)": 2.4, "ωB97M-V in C-PCM": -31.2}, {"member": "Ge(SiH₃)(OH)₂–SiH₃", "ωB97M-V": 27.0, "PBE0-D3(BJ)": 21.2, "r²SCAN-D4": 8.9, "LC-ωPBE-D3(BJ)": 35.0, "CCSD(T)": 31.0, "ωB97M-V in C-PCM": -0.9}, {"member": "Ge(GeH₃)(OH)₂–GeH₃", "ωB97M-V": 26.8, "PBE0-D3(BJ)": 21.4, "r²SCAN-D4": 5.6, "LC-ωPBE-D3(BJ)": 33.2, "ωB97M-V in C-PCM": -8.4}], "agreement": {"margin": 4.0, "all methods": {"on_each_member's_sign": {"agree": 0, "disagree": 2, "too_close_to_tell": 2}, "on_each_pair's_order": {"agree": 4, "disagree": 0, "too_close_to_tell": 2}}, "PBE0-D3(BJ) against ωB97M-V": {"on_each_member's_sign": {"agree": 2, "disagree": 0, "too_close_to_tell": 2}, "on_each_pair's_order": {"agree": 4, "disagree": 0, "too_close_to_tell": 2}, "mean_difference": -2.2, "mean_absolute_difference_as_percent_of_the_mean_size": 23.6, "mean_absolute_difference_in_changes_between_members_as_percent_of_their_mean_size": 23.7}, "r²SCAN-D4 against ωB97M-V": {"on_each_member's_sign": {"agree": 2, "disagree": 0, "too_close_to_tell": 2}, "on_each_pair's_order": {"agree": 4, "disagree": 0, "too_close_to_tell": 2}, "mean_difference": -13.0, "mean_absolute_difference_as_percent_of_the_mean_size": 90.3, "mean_absolute_difference_in_changes_between_members_as_percent_of_their_mean_size": 48.1}, "LC-ωPBE-D3(BJ) against ωB97M-V": {"on_each_member's_sign": {"agree": 2, "disagree": 0, "too_close_to_tell": 2}, "on_each_pair's_order": {"agree": 4, "disagree": 0, "too_close_to_tell": 2}, "mean_difference": 7.25, "mean_absolute_difference_as_percent_of_the_mean_size": 50.3, "mean_absolute_difference_in_changes_between_members_as_percent_of_their_mean_size": 4.1}, "ωB97M-V in C-PCM against ωB97M-V": {"on_each_member's_sign": {"agree": 0, "disagree": 1, "too_close_to_tell": 3}, "on_each_pair's_order": {"agree": 4, "disagree": 0, "too_close_to_tell": 2}, "mean_difference": -30.1, "mean_absolute_difference_as_percent_of_the_mean_size": 208.3, "mean_absolute_difference_in_changes_between_members_as_percent_of_their_mean_size": 24.3}, "CCSD(T) against ωB97M-V": {"on_each_member's_sign": {"agree": 1, "disagree": 0, "too_close_to_tell": 2}, "on_each_pair's_order": {"agree": 2, "disagree": 0, "too_close_to_tell": 1}, "mean_difference": 3.97, "mean_absolute_difference_as_percent_of_the_mean_size": 38.5, "mean_absolute_difference_in_changes_between_members_as_percent_of_their_mean_size": 6.3}}}]}